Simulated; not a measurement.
{"series": "Adsorption of H2S and the thiols, RSH, on fluorinated monoclinic HfO₂(-111), with 18.3 F per nm², beyond DFT", "what_changes": "the group R", "about": "These values are gathered from the members' own records, and the series may have further members that aren't given here. A pair of members is compared in the methods that have both. The methods disagree on it if two put it in opposite orders, each by more than any stated margin, and it's otherwise too close to tell if one is within that margin. Signs are counted likewise. A percentage is null where the mean size is within the margin. Agreement between methods doesn't show that they're right.", "quantities": [{"quantity": "adsorption energy, in eV", "methods_and_checks": ["Plane-wave PAW DFT, with one adsorbate in a periodic slab's cell. A learned potential proposed the poses, r²SCAN+rVV10 relaxed the best, and the other functionals took its lowest structure, which they relaxed again on metals and left as it was elsewhere, so another form may be lower in them. Each value is for the lowest structure found in which the adsorbate stays whole, counted from the clean slab and the free adsorbate, and is negative for binding. A member that reacted in every start, or in effect in its lowest structure, is missing. Reactions weren't searched for and no barrier was calculated, so a member with no remark on a lower product may be only metastable too. Members can also differ in their cell, as each one's coverage shows, and unlike surfaces in their slab's thickness and in how fully they're ended. The methods beyond DFT are single points on r²SCAN+rVV10's structures. The RPA takes the whole slab and PBEsol's orbitals, and rSE adds renormalised single excitations. A CCSD(T)-corrected value is RPA+rSE's on the slab, or failing that r²SCAN+rVV10's, plus CCSD(T)'s difference from it on a capped cluster."], "members": [{"member": "H2S", "note": "0.8 per nm²; S bonded to the surface's Hf at 2.94 Å, with 1 Hf–F bond of the slab opened; counted from a metastable form of the clean slab; in r²SCAN+rVV10 its class is unchecked against measurements; in RPA+rSE its class is unchecked against measurements", "RPA+rSE": -0.65, "RPA": -0.58, "r²SCAN+rVV10": -0.66, "rev-vdW-DF2": -0.52, "RPBE-D3": -0.38, "HSE06-D3": -0.72, "ωB97M-V": -0.63}, {"member": "EtSH", "note": "0.8 per nm²; S bonded to the surface's Hf at 2.91 Å, with 1 Hf–F bond of the slab opened; counted from a metastable form of the clean slab; in r²SCAN+rVV10 its class is unchecked against measurements; in RPA+rSE its class is unchecked against measurements", "RPA+rSE": -0.94, "RPA": -0.84, "r²SCAN+rVV10": -0.95, "rev-vdW-DF2": -0.77, "RPBE-D3": -0.64, "HSE06-D3": -1.03, "ωB97M-V": -0.93}], "agreement": {"margin": 0.05, "all methods": {"on_each_member's_sign": {"agree": 2, "disagree": 0}, "on_each_pair's_order": {"agree": 1, "disagree": 0}}, "RPA against RPA+rSE": {"on_each_member's_sign": {"agree": 2, "disagree": 0}, "on_each_pair's_order": {"agree": 1, "disagree": 0}, "mean_difference": 0.085, "mean_absolute_difference_as_percent_of_the_mean_size": 10.7, "mean_absolute_difference_in_changes_between_members_as_percent_of_their_mean_size": 10.3}, "r²SCAN+rVV10 against RPA+rSE": {"on_each_member's_sign": {"agree": 2, "disagree": 0}, "on_each_pair's_order": {"agree": 1, "disagree": 0}, "mean_difference": -0.01, "mean_absolute_difference_as_percent_of_the_mean_size": 1.3, "mean_absolute_difference_in_changes_between_members_as_percent_of_their_mean_size": 0.0}, "rev-vdW-DF2 against RPA+rSE": {"on_each_member's_sign": {"agree": 2, "disagree": 0}, "on_each_pair's_order": {"agree": 1, "disagree": 0}, "mean_difference": 0.15, "mean_absolute_difference_as_percent_of_the_mean_size": 18.9, "mean_absolute_difference_in_changes_between_members_as_percent_of_their_mean_size": 13.8}, "RPBE-D3 against RPA+rSE": {"on_each_member's_sign": {"agree": 2, "disagree": 0}, "on_each_pair's_order": {"agree": 1, "disagree": 0}, "mean_difference": 0.285, "mean_absolute_difference_as_percent_of_the_mean_size": 35.8, "mean_absolute_difference_in_changes_between_members_as_percent_of_their_mean_size": 10.3}, "HSE06-D3 against RPA+rSE": {"on_each_member's_sign": {"agree": 2, "disagree": 0}, "on_each_pair's_order": {"agree": 1, "disagree": 0}, "mean_difference": -0.08, "mean_absolute_difference_as_percent_of_the_mean_size": 10.1, "mean_absolute_difference_in_changes_between_members_as_percent_of_their_mean_size": 6.9}, "ωB97M-V against RPA+rSE": {"on_each_member's_sign": {"agree": 2, "disagree": 0}, "on_each_pair's_order": {"agree": 1, "disagree": 0}, "mean_difference": 0.015, "mean_absolute_difference_as_percent_of_the_mean_size": 1.9, "mean_absolute_difference_in_changes_between_members_as_percent_of_their_mean_size": 3.4}}}]}